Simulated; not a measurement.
{"material": "P6₃/mmc InSe(0001) on R-3m KNdS₂(0001)", "family": "junctions of semiconductors and insulators", "design": {"substrate": "KNdS2", "film": "InSe", "fit": 1}, "method": "One abrupt interface between two stoichiometric slabs in vacuum, at 0 K, with the film strained to the substrate. Indices are on the axes of each space group's standard setting. Each crystal was relaxed beforehand in r²SCAN+rVV10 in VASP. The learned potential PET-MAD ranked its faces and endings, and with D3 chose the arrangement, and but for magnetic metals and some other magnets set the film's thinning and inner displacements and each slab's far face, which DFT holds as they are. r²SCAN+rVV10 in our DFT code (PAW, 480 eV, dipole correction) relaxed up to 6 Å on each side of the interface, and the same atoms of each slab alone, for up to three pairs of endings. The values are those of the pair with the highest work of separation less the cost of its two cuts, which is the potential's less what the bare slabs gain in DFT. Band edges are those of the unstrained bulk crystals in HSE06, plus any spin–orbit shift from r²SCAN in VASP, lined up by the atoms' potentials in each slab's middle, and followed to the interface along any field there.", "check_against_measurements": {"summary": "The valence offsets were compared with published measurements on 103 pairs, whatever face was measured, and the conduction offsets on 40, many of them derived from measured gaps. They were 0.91 and 0.93 eV off (root mean square). Half of the valence offsets were within 0.38 eV, but 19 missed by over 1 eV, and the worst by 3.9 eV. Sorted afterwards, those with a face that is said to be made neutral by a partly filled plane, or with a warning of a field, did no better than predicting no change, and those with a gap of over 6 eV were about 1.2 eV off. The work and the dipole are unchecked. About a fifth of the library was added after this comparison: most of its magnets, ordered alloys and semimetals, every crystal of over 24 atoms, and those with Pr, Nd or a noble gas.", "properties": {"valence offset": {"bar": "missed, with a mean error in a change of 0.92 eV, against a bar of 0.35 and 1.76 for predicting no change", "least_change_taken_as_resolved": "0.95 eV"}, "conduction offset": {"bar": "missed, with a mean error in a change of 0.70 eV, against a bar of 0.35 and 1.42 for predicting no change", "least_change_taken_as_resolved": "0.95 eV"}}}, "warnings": ["The 4f electrons of Nd are held in the core, as for a trivalent atom, by pslibrary's PAW files with an added f projector that was set by agreement with VASP.", "In real KNdS₂, 4f levels can lie inside this gap, which may then be narrower, and neither code has them.", "Nothing tests how far the two crystals would react in time, or whether this interface could be grown. Other faces, endings or oxygen contents can give very different values."], "caution": "Some of these results are doubtful; see the notes after them.", "substrate": {"formula": "KNdS2", "space_group": "R-3m", "lattice_lengths_A": [4.172, 4.172, 21.868], "face": "(0001)", "cells_in_the_ending": 2, "outer_planes_before_relaxing": "K, S₂ at 2.1 Å", "on_the_relaxed_bare_face": "each element's outermost atom lies at a depth of 0.0 Å for K, 1.8 Å for S and 3.3 Å for Nd", "hse06_gap_eV": 3.07, "r2scan_rvv10_gap_without_spin_orbit_coupling_eV": 2.53, "spin_orbit_coupling_included": true, "bare_ionisation_energy_eV": 2.76, "bare_electron_affinity_eV": -0.31}, "film": {"formula": "InSe", "space_group": "P6_3/mmc", "lattice_lengths_A": [4.026, 4.026, 16.911], "face": "(0001)", "cells_in_the_ending": 1, "outer_planes_before_relaxing": "Se, In at 1.3 Å", "on_the_relaxed_bare_face": "each element's outermost atom lies at a depth of 0.0 Å for Se and 1.2 Å for In", "note": "The lattice lengths are the unstrained crystal's, and the bare levels the strained film's.", "hse06_gap_eV": 1.12, "r2scan_rvv10_gap_without_spin_orbit_coupling_eV": 0.81, "spin_orbit_coupling_included": true, "bare_ionisation_energy_eV": 5.73, "bare_electron_affinity_eV": 4.61}, "fit": "2 cells of InSe(0001) on 2 of KNdS₂(0001), with [11-20] along [11-20], in 30.1 Å² and 48 atoms; the film is strained by +3.6% and +3.6% in the plane and −2.4% along its normal", "values": {"valence_offset_eV": -0.9, "conduction_offset_eV": -2.85, "work_of_separation_J_per_m2": 0.25, "shortest_distance_across_A": 3.53, "interface_dipole_eV": 2.07, "alignment": "staggered (type II), with the lower conduction edge in InSe and the higher valence edge in KNdS₂"}, "standard_errors": {"valence_offset_eV": 0.2, "conduction_offset_eV": 0.2, "interface_dipole_eV": 0.2}, "definitions": {"valence_offset_eV": "The film's valence edge less the substrate's.", "conduction_offset_eV": "The film's conduction edge less the substrate's.", "work_of_separation_J_per_m2": "The energy to part the interface into two relaxed slabs, with the film still strained.", "shortest_distance_across_A": "The shortest distance between an atom of the substrate and one of the film.", "interface_dipole_eV": "How far joining raises the film's levels against the substrate's, from where a common vacuum level puts them.", "standard_errors": "Rough allowances for tied endings, a field in a slab, charge in r²SCAN's bands or a semimetal's gap on the k-mesh. They aren't statistical, and leave out the method's own error."}, "search": ["the learned potential PET-MAD, with D3's dispersion, relaxed 32 placings, and has a work of separation of 0.48 J/m² for this one", "KNdS₂(0001) is made neutral by a partly filled outer plane, and ends, before relaxing and in 2 cells of its face, in K, S₂ at 2.1 Å", "InSe ends, before relaxing and in one cell of its face, in Se, In at 1.3 Å", "the potential has no spin, and was given La in place of Nd"], "other_endings": [], "bonding": "shortest distance across 3.53 Å (Se–K, the film's atom first); contacts within 1.17 times their covalent radii and 0.7 Å of both atoms' shortest: Se–K 10.0 per nm² at 3.53–3.55 Å", "structure": {"cell_A": [[-2.086, 3.613, 0.0], [-6.258, -3.613, 0.0], [0.0, 0.0, 60.48]], "symbols": "K S S Nd Nd S S K K S S Nd Nd S S K K S S Nd Nd S S K Se In In Se Se In In Se Se In In Se Se In In Se Se In In Se Se In In Se", "substrate_atoms": 24, "positions_from_the_learned_potential_A": [[-4.2, -0.02, 7.41], [-6.24, -1.19, 9.25], [-2.11, -1.22, 9.19], [-2.07, 1.21, 10.77], [-4.19, -2.42, 10.85], [-4.15, 0.02, 12.4], [-0.02, -0.01, 12.4], [-2.09, -1.2, 14.47], [-6.26, -1.2, 14.47], [-4.17, -2.41, 16.58], [-2.09, 1.2, 16.58], [-0.0, -0.0, 18.12], [-4.17, 0.0, 18.12], [-2.09, -1.2, 19.65], [-6.26, -1.2, 19.65], [-2.09, 1.2, 21.76], [-6.26, 1.2, 21.76], [-4.19, -0.01, 23.77], [-6.23, -3.6, 23.79], [-6.27, -1.21, 25.44], [-2.07, -1.19, 25.35], [-2.11, 1.19, 26.89], [-4.14, -2.39, 26.95], [-4.13, 0.02, 28.87], [-6.27, -1.19, 53.07], [-4.18, -2.4, 51.88], [-4.18, -2.39, 49.08], [-6.27, -1.18, 47.89], [-4.19, -2.39, 44.81], [-6.27, -1.18, 43.62], [-6.27, -1.19, 40.82], [-4.18, -2.39, 39.63], [-6.27, -1.19, 36.55], [-4.18, -2.39, 35.38], [-4.21, -2.41, 32.58], [-6.25, -1.18, 31.32], [-2.1, -1.19, 53.07], [-2.1, 1.22, 51.88], [-2.1, 1.23, 49.08], [-2.1, -1.18, 47.89], [-2.1, 1.23, 44.81], [-2.1, -1.18, 43.62], [-2.09, -1.19, 40.82], [-2.09, 1.22, 39.63], [-2.09, -1.19, 36.55], [-2.09, 1.23, 35.39], [-2.06, 1.24, 32.57], [-2.1, -1.19, 31.37]], "relaxed_positions_A": [[-4.2, -0.02, 7.41], [-6.24, -1.19, 9.25], [-2.11, -1.22, 9.19], [-2.07, 1.21, 10.77], [-4.19, -2.42, 10.85], [-4.15, 0.02, 12.4], [-0.02, -0.01, 12.4], [-2.09, -1.2, 14.47], [-6.26, -1.2, 14.47], [-4.17, -2.41, 16.58], [-2.09, 1.2, 16.58], [0.0, 0.0, 18.12], [-4.17, 0.0, 18.12], [-2.09, -1.2, 19.65], [-6.26, -1.2, 19.65], [-2.09, 1.2, 21.76], [-6.26, 1.2, 21.76], [-4.19, -0.01, 23.86], [-6.23, -3.6, 23.87], [-6.27, -1.21, 25.45], [-2.07, -1.19, 25.37], [-2.1, 1.2, 26.9], [-4.15, -2.39, 26.95], [-4.14, 0.03, 28.76], [-6.27, -1.2, 53.04], [-4.19, -2.4, 51.85], [-4.19, -2.39, 49.05], [-6.27, -1.19, 47.87], [-4.19, -2.39, 44.78], [-6.28, -1.19, 43.59], [-6.27, -1.19, 40.79], [-4.18, -2.4, 39.61], [-6.27, -1.19, 36.52], [-4.18, -2.4, 35.35], [-4.21, -2.41, 32.56], [-6.26, -1.19, 31.33], [-2.1, -1.2, 53.04], [-2.1, 1.21, 51.85], [-2.1, 1.22, 49.05], [-2.1, -1.19, 47.87], [-2.1, 1.22, 44.78], [-2.1, -1.19, 43.59], [-2.1, -1.19, 40.79], [-2.1, 1.22, 39.61], [-2.1, -1.19, 36.52], [-2.1, 1.22, 35.35], [-2.07, 1.23, 32.55], [-2.1, -1.2, 31.38]], "largest_force_eV_per_A": 0.01}, "notes_on_the_results": {"warnings": ["KNdS₂'s bare levels, and so the dipole, are those of its partly filled plane, and may be far from a real surface's. So may the line-up, where the crystals hardly bond.", "The slab of InSe carries a field, by which its levels are put 0.16 eV lower at the interface than in its middle. The values are less sure for that.", "In r²SCAN's narrower gaps the two crystals' bands overlap, so charge that passes between them may make the offsets too small."]}, "run_times": ["structure search with the learned potential PET-MAD and D3 (48 atoms): 93 s on 16 vCPUs (AMD EPYC).", "r²SCAN+rVV10 potentials and edges of a bulk crystal in our DFT code, 2 runs (4 to 8 atoms): 8 s each on 16 vCPUs (Intel Xeon).", "HSE06 band edges of a bulk crystal in our DFT code (4 atoms): 13 s on 16 vCPUs (AMD EPYC).", "HSE06 band edges of a bulk crystal in our DFT code (8 atoms): 14 s on 16 vCPUs (Intel Xeon).", "r²SCAN+rVV10 relaxation of a slab in our DFT code, 3 runs (24 to 48 atoms): 23 to 130 s each on 16 vCPUs (AMD EPYC).", "r²SCAN+rVV10 single point of a slab in our DFT code, 3 runs (24 to 48 atoms): 24 to 98 s each on 16 vCPUs (AMD EPYC)."]}